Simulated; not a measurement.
{"property": "segregation of a dopant, solute or vacancy to a planar fault", "host": "RuAl", "host_structure": "B2", "fault": "antiphase boundary on (1 1 2), with a shift of 1/2[1 1 -1]", "guest": "W on a site of Al", "series": ["Guests on sites of Al at the antiphase boundary on (1 1 2), with a shift of 1/2[1 1 -1] in B2 RuAl"], "definition": "A segregation energy is that of the cell with the guest at a site, less that with it at the reference, 11.6 Å from the fault's middle. A negative one means that the fault binds the guest. As the clean fault relaxed, its two sides moved 0.5 Å sideways from the ideal structure's.", "method": "r²SCAN, with plane waves and PAW, in a fixed periodic cell of 160 sites, in which the faults lie 24 Å apart and the guest 8.4 Å from its images. The learned potential PET-MAD, which knows no charge, relaxed 15 starts, with the guest or its neighbours pushed off each site. r²SCAN relaxed every atom, from each ideal site, keeping each start's symmetry. The plane waves faded out smoothly about a cutoff of 450 eV, with Gaussian smearing of 0.2 eV, and energies are taken to zero width. It was relaxed on 3×3×1 k-points, and its energy is on 9×7×2. The DFT code's search for lower electronic states ran on each final structure, on the coarser mesh, and included magnetic ones. PBEsol and RPBE repeated the main sites as single points on r²SCAN's structures, at 360 and 360 eV. The structures were scaled by 0.998 for PBEsol and 1.013 for RPBE, which brings the pure host to that functional's own volume. There is no spin–orbit coupling, and no vibration or temperature. Neighbours are listed out to 3.15 Å, or to 1.22 times the nearest one's distance if that is more.", "known_errors": "These segregation energies haven't been checked against measurements. Wider or longer cells, or denser k-meshes, moved the energies of ten substitutional solutes in nonmagnetic elemental metals by 0.005 eV (5%) on average, and at most by 0.02. Larger cells weren't tried in compounds. A search with three times the starts and no symmetry changed one of 13 cases drawn at random, none of them an interstitial, by over 0.01 eV. That was Ni in TiN, by 0.06, which can leave its site in several directions. A metal's expansion is an estimate, corrected by the finer mesh's stress and a guessed stiffness, and can differ by 0.05 Å from its relaxed structure's.", "doubts": ["Some of these results are doubtful; see the notes after them."], "segregation_energy_on_the_site_nearest_the_fault's_middle_eV": {"r2SCAN": 0.474, "PBEsol": 0.397, "RPBE": 0.456}, "agreement": "The methods agree on the sign. They span 0.077, or 17% of their mean size.", "lowest_site_near_the_fault": {"height_ang": -3.09, "segregation_energy_eV": {"r2SCAN": 0.395, "PBEsol": 0.349, "RPBE": 0.331}}, "sites": [{"height_ang": -0.69, "segregation_energy_eV": {"r2SCAN": 0.474, "PBEsol": 0.397, "RPBE": 0.456}, "r2SCAN": {"without_the_guest": {"neighbours_ang": "1 Ru at 2.486, 2 Ru at 2.511, 1 Ru at 2.580, 1 Ru at 2.591, 2 Al at 2.611, 1 Ru at 2.814, 3 Al at 2.938, 1 Al at 2.968", "bader_charge_e": 1.97}, "neighbours_ang": "2 Ru at 2.528, 2 Ru at 2.562, 1 Ru at 2.566, 2 Al at 2.678, 1 Al at 2.840, 1 Ru at 2.974, 1 Al at 3.010, 2 Al at 3.019, 2 Ru at 3.088", "move_off_the_site_ang": 0.18, "bader_charge_e": 0.19, "segregation_on_the_coarser_mesh_eV": 0.48}}, {"height_ang": -1.89, "segregation_energy_eV": {"r2SCAN": 0.606, "PBEsol": 0.536, "RPBE": 0.544}, "r2SCAN": {"without_the_guest": {"neighbours_ang": "2 Ru at 2.516, 1 Ru at 2.557, 1 Ru at 2.589, 1 Ru at 2.594, 2 Ru at 2.650, 1 Al at 2.876, 1 Ru at 2.903, 2 Al at 2.937, 1 Al at 2.968, 2 Al at 3.023", "bader_charge_e": 2.05}, "neighbours_ang": "2 Ru at 2.532, 1 Ru at 2.537, 1 Ru at 2.553, 1 Ru at 2.609, 2 Ru at 2.640, 2 Al at 2.936, 2 Al at 2.952, 1 Ru at 2.954, 2 Al at 3.052", "move_off_the_site_ang": 0.03, "bader_charge_e": 0.75, "segregation_on_the_coarser_mesh_eV": 0.587}}, {"height_ang": -3.09, "segregation_energy_eV": {"r2SCAN": 0.395, "PBEsol": 0.349, "RPBE": 0.331}, "r2SCAN": {"without_the_guest": {"neighbours_ang": "1 Ru at 2.551, 2 Ru at 2.568, 1 Ru at 2.580, 1 Ru at 2.589, 1 Ru at 2.643, 2 Ru at 2.648, 1 Al at 2.940, 1 Al at 2.945, 2 Al at 2.952, 2 Al at 3.023", "bader_charge_e": 2.1}, "neighbours_ang": "1 Ru at 2.522, 2 Ru at 2.544, 1 Ru at 2.584, 1 Ru at 2.592, 2 Ru at 2.678, 1 Ru at 2.694, 1 Al at 2.940, 2 Al at 2.972, 1 Al at 3.010, 2 Al at 3.049", "move_off_the_site_ang": 0.05, "bader_charge_e": 0.87, "segregation_on_the_coarser_mesh_eV": 0.355}}, {"height_ang": -10.35, "segregation_energy_eV": {"r2SCAN": -0.005}, "r2SCAN": {"without_the_guest": {"neighbours_ang": "8 Ru at 2.583, 3 Al at 2.982, 3 Al at 2.985", "bader_charge_e": 2.12}, "neighbours_ang": "4 Ru at 2.590, 3 Ru at 2.594, 1 Ru at 2.600, 6 Al at 3.001", "move_off_the_site_ang": 0.0, "bader_charge_e": 0.91, "segregation_on_the_coarser_mesh_eV": -0.017}}, {"height_ang": -11.57, "role": "the reference", "stands_at_eV": 0.0, "r2SCAN": {"without_the_guest": {"neighbours_ang": "8 Ru at 2.583, 5 Al at 2.982, 1 Al at 2.985", "bader_charge_e": 2.12}, "neighbours_ang": "2 Ru at 2.588, 4 Ru at 2.593, 2 Ru at 2.599, 6 Al at 3.001", "move_off_the_site_ang": 0.0, "bader_charge_e": 0.91}}], "relaxation_volume_at_the_reference_from_the_cell's_pressure_r2SCAN_ang3": 3.4, "clean_fault_r2SCAN": {"energy_mJ_per_m2": 942, "expansion_along_the_normal_ang": 0.1, "volume_for_each_site_ang3": 13.33}, "perfect_crystal_r2SCAN": {"space_group": "Pm-3m (221)", "unstrained_cell_to_which_the_indices_refer": {"a_ang": 2.983, "b_ang": 2.983, "c_ang": 2.983, "alpha": 90.0, "beta": 90.0, "gamma": 90.0}, "bulk_modulus_at_fixed_shape_and_sites_GPa": 220}, "structures_r2SCAN": {"about": "The atoms are those nearest the guest, in Å from it, with z along the fault's normal.", "cell_ang": [[8.438, 0.0, 0.0], [0.0, 10.334, 0.0], [0.0, -1.344, 24.459]], "at_a_height_of_-0.69_ang": ["W 0.000 0.000 0.000", "Ru 2.091 -0.854 -1.134", "Ru -2.091 -0.854 -1.134", "Ru 0.000 0.918 -2.390", "Ru 0.000 2.563 0.047", "Ru 0.000 -2.566 -0.013", "Al 2.110 0.727 1.480", "Al -2.110 0.727 1.480", "Al 0.000 -1.006 2.655", "Ru 0.000 1.587 2.515", "Al 0.000 -1.661 -2.511", "Al 2.116 1.747 -1.260", "Al -2.116 1.747 -1.260", "Ru 2.099 -1.845 1.314", "Ru -2.099 -1.845 1.314", "Ru 2.108 3.276 1.349", "Ru -2.108 3.276 1.349", "Al 4.219 0.043 -0.037", "Al 2.117 0.096 -3.661", "Al -2.117 0.096 -3.661", "Al 2.125 -3.434 -1.295", "Al -2.125 -3.434 -1.295", "Al 0.000 3.529 -2.464", "Ru 0.000 -3.580 2.447", "Ru 2.113 -0.204 3.796", "Ru -2.113 -0.204 3.796"], "at_the_reference": ["W 0.000 0.000 0.000", "Ru 0.000 2.587 0.000", "Ru 0.000 -2.588 0.001", "Ru -2.115 0.866 1.224", "Ru -2.115 -0.864 -1.226", "Ru 2.115 0.866 1.224", "Ru 2.115 -0.864 -1.226", "Ru 0.000 -0.865 2.450", "Ru 0.000 0.866 -2.450", "Al 0.000 -1.730 -2.450", "Al 0.000 1.729 2.451", "Al -2.125 -1.729 1.224", "Al 2.125 -1.729 1.224", "Al -2.125 1.731 -1.227", "Al 2.125 1.731 -1.227", "Al 4.219 -0.002 -0.001", "Al 0.000 3.454 -2.443", "Al 0.000 -3.454 2.444", "Al -2.116 -3.454 -1.223", "Al 2.116 -3.454 -1.223", "Al -2.116 3.456 1.220", "Al -2.116 0.004 3.665", "Al 2.116 3.456 1.220", "Al 2.116 0.004 3.665", "Al -2.116 0.001 -3.669", "Al 2.116 0.001 -3.669"]}, "notes_on_the_results": {"doubts": ["The guest made whole atomic planes slide, by up to 0.3 Å, which a lone guest couldn't do, so its energy there may be too low."]}, "run_times": ["r²SCAN relaxation of the perfect crystal, in the DFT code (2 atoms): 15 s on 8 vCPUs (AMD EPYC).", "a search of a boundary's structures on the learned potential PET-MAD (40 atoms): 31 s on 16 vCPUs (Intel Xeon).", "r²SCAN relaxation of a fault, with single points of it and of the perfect crystal, in the DFT code (40 atoms): 887 s on 16 vCPUs (AMD EPYC).", "a search of a guest's sites and forms on the learned potential PET-MAD (160 atoms): 74 s on 16 vCPUs (AMD EPYC).", "r²SCAN runs of the wide cell without a guest, in the DFT code, 2 runs (160 atoms): 278 to 437 s each on 16 vCPUs (AMD EPYC, AMD EPYC 9755).", "r²SCAN relaxation and single point of a guest at one site, in the DFT code, 5 runs (160 atoms): 1,595 to 3,613 s each on 16 vCPUs (Intel Xeon, Intel Xeon 6975P-C, Intel Xeon Platinum 8259CL, Intel Xeon Platinum 8375C).", "PBEsol search for the perfect crystal's volume, in the DFT code (2 atoms): 6 s on 8 vCPUs (AMD EPYC).", "PBEsol single points on r²SCAN's structures, in the DFT code, 4 runs (160 atoms): 598 to 881 s each on 16 vCPUs (AMD EPYC 9755, Intel Xeon 6975P-C).", "RPBE search for the perfect crystal's volume, in the DFT code (2 atoms): 9 s on 8 vCPUs (AMD EPYC).", "RPBE single points on r²SCAN's structures, in the DFT code, 4 runs (160 atoms): 695 to 986 s each on 16 vCPUs (AMD EPYC 9755, Intel Xeon 6975P-C)."]}